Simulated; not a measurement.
{"material": "R-3m Ti₅Al₂C₃(0001) on I-42d AgInSe₂(103)", "family": "metals on semiconductors and insulators", "design": {"substrate": "AgInSe2", "film": "Ti5Al2C3", "fit": 1}, "method": "One abrupt interface between two stoichiometric slabs in vacuum, at 0 K, with the film strained to the substrate. Each crystal was relaxed beforehand in r²SCAN+rVV10 in VASP. The learned potential PET-MAD ranked its faces and endings, and with D3 chose the arrangement, and but for a ferromagnet set the film's thinning and inner displacements and each slab's far face, which DFT holds as they are. r²SCAN+rVV10 in our DFT code (PAW, 480 eV, dipole correction) relaxed up to 6 Å on each side of the interface, and the same atoms of each slab alone, for up to three pairs of endings. The values are those of the pair with the highest work of separation less what its two cuts cost in the potential. Band edges are those of the unstrained bulk crystals in HSE06, plus any spin–orbit shift from r²SCAN in VASP, lined up by the atoms' potentials in each slab's middle, and followed to the interface along any field there.", "check_against_measurements": {"summary": "The barriers were compared with published measurements on 249 pairs, whatever face was measured and with a pair's two barriers related by its measured gap, and were 0.45 eV off for electrons and 0.53 for holes (root mean square), with the largest misses on wide gaps. Their differences between two substrates under one metal beat predicting none, though for electrons only narrowly without the gaps of over 5 eV, but those between two metals on one substrate didn't: they were 0.44 eV off against 0.38, though 70% of those measured at 0.2 eV or more had the right sign. The works were compared with those of 62 pairs, mostly from liquid drops on ceramics or glass and then raised by 28% (the median by which the solid metals' calculated surface energies exceed their liquids' measured surface tensions), and were 0.76 J/m² too high on average, most of all on nitrides, SiC and diamond, and their differences were worse than predicting none (1.04 against 0.54 J/m²). The dipole is unchecked. Where two metals' barriers were calculated to differ by 0.65 eV or more, the measured difference was typically a third of that, so a ranking of metals is the calculation's, and may not hold in real contacts. The 25 electron barriers that were calculated at 0.6 eV or less, with 1.5 eV or more for holes, were 0.5 eV too low on average. About a fifth of the library was added after this comparison: most of its magnets, ordered alloys and semimetals, every crystal of over 24 atoms, and those with Pr, Nd or a noble gas. Eleven electron barriers with those metals, seven of them Cr's, were then 0.77 eV off, or 0.43 without Cr on BN, which was 2.2 eV too low. Three more were stopped unfinished.", "properties": {"electron barrier": {"bar": "missed, with an error in a change of substrate of 0.63 eV, against a bar of 0.40 and 1.31 for predicting no change", "least_change_taken_as_resolved": "0.65 eV"}, "hole barrier": {"bar": "missed, with an error in a change of substrate of 0.80 eV, against a bar of 0.40 and 1.71 for predicting no change", "least_change_taken_as_resolved": "0.8 eV"}}, "failed": {"a barrier's change between two metals on one substrate": "an error of 0.44 eV, against a bar of 0.40 and 0.38 for predicting no change", "work of separation": "an error in a change of 1.04 J/m², against a bar of 0.45 and 0.54 for predicting no change"}}, "known_limit": "Against measurements of liquid metals on crystals with a gap, this method's works of separation did worse than predicting no change. They are those of ideal, clean faces, and can be many times the measured ones, above all on diamond, SiC and nitrides. Where a line on other endings gives only their values, their warnings weren't printed. Such an ending may have a field, charge in its bands, next to no gap or rearranged atoms, as about half of those in a test of junctions did. Our DFT code often warns that a k-mesh, which is shifted off Γ, lacks the crystal's symmetry. For 107 bulk crystals with that warning, the HSE06 gaps were within 0.1 eV of VASP's. Its effect on the slabs is untested.", "warnings": ["Nothing tests whether the two crystals would react, or whether this interface could be grown. Other faces, endings or oxygen contents can give very different values."], "caution": "Some of these results are doubtful; see the notes after them.", "substrate": {"formula": "AgInSe2", "space_group": "I-42d", "lattice_lengths_A": [6.128, 6.128, 11.779], "face": "(103)", "cells_in_the_ending": 1, "outer_planes_before_relaxing": "Se, In at 0.4 Å, Se at 0.8 Å, In at 1.3 Å", "hse06_gap_eV": 0.88, "spin_orbit_coupling_included": true, "bare_ionisation_energy_eV": 6.36, "bare_electron_affinity_eV": 5.47}, "film": {"formula": "Ti5Al2C3", "space_group": "R-3m", "lattice_lengths_A": [3.061, 3.061, 48.44], "face": "(0001)", "cells_in_the_ending": 1, "outer_planes_before_relaxing": "Ti, C at 1.1 Å, Ti at 2.4 Å", "bare_work_function_eV": 4.76}, "fit": "8 cells of Ti₅Al₂C₃(0001) on 1 of AgInSe₂(103), with [1-210] along [010], in 66.9 Å² and 136 atoms; the film is strained by +3.0% and +0.1% in the plane and −0.8% along its normal", "values": {"electron_barrier_eV": -0.15, "hole_barrier_eV": 1.03, "work_of_separation_J_per_m2": 3.18, "shortest_distance_across_A": 2.53, "interface_dipole_eV": -0.57}, "standard_errors": {"electron_barrier_eV": 0.37, "hole_barrier_eV": 0.37, "interface_dipole_eV": 0.14}, "definitions": {"electron_barrier_eV": "The substrate's conduction edge less the Fermi level.", "hole_barrier_eV": "The Fermi level less the substrate's valence edge.", "work_of_separation_J_per_m2": "The energy to part the interface into two relaxed slabs, with the film still strained.", "shortest_distance_across_A": "The shortest distance between an atom of the substrate and one of the film.", "interface_dipole_eV": "How far joining raises the film's levels against the substrate's, from where a common vacuum level puts them.", "standard_errors": "Rough allowances for tied endings, a field in a slab or charge in r²SCAN's bands. They aren't statistical, and leave out the method's own error."}, "search": ["the learned potential PET-MAD, with D3's dispersion, relaxed 96 placings of 6 pairs of endings, and has a work of separation of 3.33 J/m² for this one", "AgInSe₂ ends, before relaxing and in one cell of its face, in Se, In at 0.4 Å, Se at 0.8 Å, In at 1.3 Å", "Ti₅Al₂C₃ ends, before relaxing and in one cell of its face, in Ti, C at 1.1 Å, Ti at 2.4 Å"], "other_endings": ["in the same DFT with AgInSe₂ ending in Ag, Se at 0.4 Å, Ag at 0.8 Å, Se at 1.2 Å, which ranks 0.00 J/m² behind: electron barrier 0.49 eV, hole barrier 0.39 eV, dipole −0.84 eV and work of separation 3.19 J/m²", "another pair of endings ties with the first, in this ranking or in the potential's alone, so its values could have come first"], "bonding": "shortest distance across 2.53 Å (Ti–Se, the film's atom first); contacts within 1.17 times their covalent radii and 0.7 Å of both atoms' shortest: Ti–Se 13.5 per nm² at 2.53–2.88 Å, Ti–In 7.5 per nm² at 2.72–3.07 Å, Ti–Ag 9.0 per nm² at 2.77–3.09 Å", "structure": {"cell_A": [[6.128, 0.0, 0.0], [-3.064, 10.917, 0.0], [0.0, 0.0, 51.2]], "symbols": "Ag Se Ag Se In Se In Se Ag Se Ag Se In Se In Se Ag Se Ag Se In Se In Se Ag Se Ag Se In Se In Se Ag Se Ag Se In Se In Se Ag Se Ag Se In Se In Se Ag Se Ag Se In Se In Se Al Ti C Ti Al Ti C Ti C Ti Al Ti C Ti Al Ti C Ti C Ti Al Ti C Ti Al Ti C Ti C Ti Al Ti C Ti Al Ti C Ti C Ti Al Ti C Ti Al Ti C Ti C Ti Al Ti C Ti Al Ti C Ti C Ti Al Ti C Ti Al Ti C Ti C Ti Al Ti C Ti Al Ti C Ti C Ti", "substrate_atoms": 56, "positions_from_the_learned_potential_A": [[2.94, 5.35, 7.76], [1.17, 3.89, 6.85], [2.53, 2.01, 8.06], [-1.64, 10.6, 7.4], [-0.47, 8.93, 8.78], [-1.39, 6.51, 9.02], [0.09, 4.3, 9.11], [4.66, 2.22, 9.6], [0.42, 0.2, 9.75], [1.53, 9.18, 10.39], [2.87, 6.95, 10.92], [1.51, 4.75, 11.26], [3.13, 2.75, 11.64], [1.56, 0.7, 12.08], [-0.0, 9.53, 12.49], [-1.53, 7.47, 12.92], [-0.0, 5.36, 13.32], [4.56, 3.28, 13.73], [-0.0, 1.19, 14.14], [1.53, 10.0, 14.54], [3.06, 7.94, 14.97], [1.56, 5.86, 15.38], [3.06, 3.77, 15.8], [1.53, 1.72, 16.23], [-0.0, 10.52, 16.62], [-1.56, 8.44, 17.04], [-0.0, 6.35, 17.45], [4.6, 4.24, 17.85], [-0.0, 2.19, 18.28], [4.63, 0.1, 18.69], [3.06, 8.93, 19.1], [1.53, 6.88, 19.53], [3.06, 4.77, 19.93], [1.5, 2.68, 20.34], [3.06, 0.6, 20.76], [-1.53, 9.4, 21.15], [-0.0, 7.35, 21.58], [4.63, 5.26, 22.0], [-0.0, 3.18, 22.41], [4.6, 1.12, 22.84], [3.06, 9.93, 23.23], [1.5, 7.84, 23.65], [2.99, 5.59, 23.99], [1.37, 3.66, 24.58], [2.92, 1.62, 24.76], [-1.67, 10.52, 25.42], [-0.34, 8.38, 25.33], [4.11, 6.69, 26.27], [-0.9, 5.56, 28.41], [4.92, 1.95, 26.36], [5.2, 0.18, 28.37], [0.43, 8.43, 28.65], [3.47, 8.34, 28.26], [1.93, 5.37, 28.72], [3.97, 2.98, 28.44], [1.97, 0.69, 28.75], [0.51, 4.76, 44.35], [2.04, 5.68, 42.14], [2.04, 3.86, 40.99], [0.5, 4.77, 39.86], [2.04, 5.69, 37.62], [0.5, 4.78, 35.34], [2.04, 3.87, 34.3], [2.04, 5.7, 33.02], [0.53, 4.79, 31.76], [2.05, 3.87, 30.73], [2.04, 2.03, 44.35], [3.57, 2.95, 42.14], [3.57, 1.13, 40.99], [2.04, 2.05, 39.86], [3.57, 2.96, 37.62], [2.04, 2.05, 35.34], [3.57, 1.12, 34.3], [3.57, 2.94, 33.04], [2.03, 2.03, 31.77], [3.55, 1.15, 30.71], [3.57, 4.76, 44.35], [-1.03, 5.68, 42.14], [-1.03, 3.86, 40.99], [3.57, 4.77, 39.86], [-1.03, 5.69, 37.62], [3.57, 4.78, 35.34], [-1.03, 3.87, 34.3], [-1.02, 5.71, 33.01], [3.57, 4.77, 31.75], [-1.01, 3.87, 30.79], [5.11, 2.03, 44.35], [0.5, 2.95, 42.14], [0.5, 1.13, 40.99], [5.1, 2.05, 39.86], [0.5, 2.96, 37.62], [5.1, 2.05, 35.34], [0.5, 1.12, 34.3], [0.51, 2.95, 33.04], [5.1, 2.05, 31.78], [0.49, 1.12, 30.71], [-2.55, 10.22, 44.35], [2.04, 0.22, 42.14], [-1.03, 9.32, 40.99], [-2.56, 10.23, 39.86], [2.04, 0.23, 37.62], [-2.56, 10.24, 35.34], [-1.03, 9.31, 34.28], [2.03, 0.21, 33.02], [-2.57, 10.23, 31.7], [-1.02, 9.36, 30.59], [0.51, 10.22, 44.35], [5.1, 0.22, 42.14], [2.04, 9.32, 40.99], [0.5, 10.23, 39.86], [5.1, 0.23, 37.62], [0.5, 10.24, 35.34], [2.03, 9.31, 34.28], [5.09, 0.21, 33.01], [0.49, 10.23, 31.69], [2.01, 9.31, 30.61], [2.04, 7.49, 44.35], [3.57, 8.41, 42.14], [3.57, 6.59, 40.99], [2.04, 7.5, 39.86], [3.57, 8.42, 37.62], [2.04, 7.51, 35.34], [3.57, 6.6, 34.29], [3.57, 8.42, 32.97], [2.03, 7.49, 31.67], [3.55, 6.53, 30.65], [-1.02, 7.49, 44.35], [0.5, 8.41, 42.14], [0.5, 6.59, 40.99], [-1.03, 7.5, 39.86], [0.5, 8.42, 37.62], [-1.03, 7.51, 35.34], [0.5, 6.6, 34.29], [0.49, 8.41, 32.98], [-1.04, 7.51, 31.66], [0.52, 6.59, 30.6]], "relaxed_positions_A": [[2.94, 5.35, 7.76], [1.17, 3.89, 6.85], [2.53, 2.01, 8.06], [-1.64, 10.6, 7.4], [-0.47, 8.93, 8.78], [-1.39, 6.51, 9.02], [0.09, 4.3, 9.11], [4.66, 2.22, 9.6], [0.42, 0.2, 9.75], [1.53, 9.18, 10.39], [2.87, 6.95, 10.92], [1.51, 4.75, 11.26], [3.13, 2.75, 11.64], [1.56, 0.7, 12.08], [0.0, 9.53, 12.49], [-1.53, 7.47, 12.92], [0.0, 5.36, 13.32], [4.56, 3.28, 13.73], [0.0, 1.19, 14.14], [1.53, 10.0, 14.54], [3.06, 7.94, 14.97], [1.56, 5.86, 15.38], [3.06, 3.77, 15.8], [1.53, 1.72, 16.23], [0.0, 10.52, 16.62], [-1.56, 8.44, 17.04], [0.0, 6.35, 17.45], [4.6, 4.24, 17.85], [0.0, 2.19, 18.28], [4.63, 0.1, 18.69], [3.06, 8.93, 19.1], [1.53, 6.88, 19.53], [3.06, 4.77, 19.93], [1.5, 2.68, 20.34], [3.06, 0.6, 20.76], [-1.53, 9.4, 21.15], [0.0, 7.35, 21.58], [4.63, 5.26, 22.0], [0.0, 3.18, 22.41], [4.6, 1.12, 22.84], [3.06, 9.93, 23.23], [1.5, 7.84, 23.65], [3.01, 5.59, 24.01], [1.38, 3.67, 24.58], [2.92, 1.62, 24.8], [-1.66, 10.5, 25.45], [-0.32, 8.38, 25.33], [4.17, 6.66, 26.24], [-0.95, 5.54, 28.45], [5.05, 1.56, 26.23], [5.19, -0.02, 28.41], [0.33, 8.54, 28.7], [3.49, 8.3, 28.28], [2.01, 5.49, 28.81], [4.64, 2.79, 28.37], [1.9, 1.73, 28.75], [0.46, 4.74, 44.41], [1.99, 5.67, 42.2], [1.99, 3.85, 41.05], [0.46, 4.76, 39.92], [1.99, 5.68, 37.68], [0.46, 4.76, 35.41], [1.99, 3.85, 34.35], [1.99, 5.67, 33.06], [0.48, 4.76, 31.78], [1.99, 3.83, 30.72], [2.0, 2.01, 44.41], [3.52, 2.94, 42.2], [3.52, 1.12, 41.05], [1.99, 2.03, 39.92], [3.52, 2.95, 37.68], [1.99, 2.03, 35.41], [3.52, 1.11, 34.35], [3.51, 2.94, 33.08], [1.99, 2.01, 31.84], [3.51, 1.17, 30.73], [3.53, 4.74, 44.41], [-1.07, 5.67, 42.2], [-1.07, 3.85, 41.05], [3.52, 4.76, 39.92], [-1.07, 5.68, 37.68], [3.52, 4.76, 35.41], [-1.07, 3.85, 34.36], [-1.06, 5.69, 33.07], [3.51, 4.75, 31.8], [-1.07, 3.88, 30.83], [5.06, 2.01, 44.41], [0.46, 2.94, 42.2], [0.46, 1.12, 41.05], [5.06, 2.03, 39.92], [0.46, 2.95, 37.68], [5.06, 2.03, 35.41], [0.46, 1.11, 34.35], [0.46, 2.94, 33.08], [5.05, 2.05, 31.81], [0.44, 1.15, 30.73], [-2.6, 10.2, 44.41], [1.99, 0.21, 42.2], [-1.07, 9.31, 41.05], [-2.6, 10.22, 39.92], [1.99, 0.22, 37.68], [-2.61, 10.22, 35.41], [-1.08, 9.3, 34.34], [1.98, 0.21, 33.05], [-2.61, 10.23, 31.73], [-1.07, 9.26, 30.71], [0.46, 10.2, 44.41], [5.06, 0.21, 42.2], [1.99, 9.31, 41.05], [0.46, 10.22, 39.92], [5.06, 0.22, 37.68], [0.46, 10.22, 35.41], [1.99, 9.3, 34.33], [5.05, 0.2, 33.05], [0.45, 10.22, 31.74], [1.97, 9.32, 30.69], [2.0, 7.47, 44.41], [3.52, 8.4, 42.2], [3.52, 6.58, 41.05], [1.99, 7.49, 39.92], [3.52, 8.41, 37.68], [1.99, 7.49, 35.41], [3.52, 6.58, 34.34], [3.52, 8.39, 33.05], [1.99, 7.48, 31.74], [3.51, 6.52, 30.72], [-1.07, 7.47, 44.41], [0.46, 8.4, 42.2], [0.46, 6.58, 41.05], [-1.07, 7.49, 39.92], [0.46, 8.41, 37.68], [-1.07, 7.49, 35.41], [0.46, 6.58, 34.34], [0.46, 8.39, 33.05], [-1.07, 7.5, 31.76], [0.48, 6.57, 30.67]], "largest_force_eV_per_A": 0.034}, "notes_on_the_results": {"warnings": ["The Fermi level has reached r²SCAN's own conduction band, whose carriers hold it back, so the barriers are less sure. The edges are read just behind the relaxed atoms.", "A negative barrier's size isn't reliable, since the edges were corrected after the charge had settled, and the k-mesh misses the band's extremum. It means that there is little or no barrier, and that the other is about the gap.", "The interface has rearranged, moving an atom of Ag in AgInSe₂ by 2.5 Å. The work includes that, and another search could end elsewhere."]}, "run_times": ["structure search with the learned potential PET-MAD and D3 (136 atoms): 473 s on 16 vCPUs (AMD EPYC).", "r²SCAN+rVV10 potentials and edges of a bulk crystal in our DFT code (8 atoms): 7 s on 16 vCPUs (AMD EPYC).", "HSE06 band edges of a bulk crystal in our DFT code (8 atoms): 14 s on 16 vCPUs (AMD EPYC).", "r²SCAN+rVV10 relaxation of a slab in our DFT code, 5 runs (56 to 136 atoms): 89 to 811 s each on 16 vCPUs (AMD EPYC, Intel Xeon).", "r²SCAN+rVV10 single point of a slab in our DFT code, 2 runs (136 atoms): 250 to 314 s each on 60 vCPUs (AMD EPYC).", "r²SCAN+rVV10 single point of a slab in our DFT code, 3 runs (56 to 80 atoms): 92 to 224 s each on 16 vCPUs (AMD EPYC)."]}